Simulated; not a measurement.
{"title": "Diffusion of Al through TiSi, as an interstitial", "series": ["Al in silicides, between the sites", "Guests in TiSi, between the sites"], "method": "Plane-wave PAW DFT in our DFT code, in a neutral periodic cell of the ideal crystal, of fixed size, at 0 K, with no zero-point energy or spin–orbit coupling. The learned potential PET-MAD-S 1.6 proposed starting structures, and gives none of the values. r²SCAN relaxed them with quicker settings: a 2×2×2 k-mesh, a smearing of 0.2 eV, coarser grids, larger cores for a host's late metals, and plane waves that fade out around 390 eV. r²SCAN's energies are single points at those structures, on a 6×6×5 mesh (interpolated from a coarser one) with that cutoff at 390 eV and a search for lower electronic and magnetic states, and are extrapolated from a smearing of 0.1 eV to none. PBEsol, RPBE and optB86b-vdW gave single points on the coarse mesh, with spin only where r²SCAN has moments and with those structures stretched to each one's own lattice, and take r²SCAN's correction for the mesh.", "search": "The potential found 14 forms and tried 76 paths between them. r²SCAN then made 20 relaxations, screened the saddles that could matter by single points, and made 9 climbing-image elastic bands, from bent starts. No saddle's vibrations were calculated. The search lets the guest push out a host atom that stays near, but adds no other defect to the ideal crystal. This is diffusion through the perfect lattice, while in a real film grain boundaries are often much faster.", "definitions": "The migration barrier is the highest saddle of the lowest path found on which the guest can travel without end, over the defect's lowest form. The highest saddle over the guest's own element is the solution energy plus the barrier. The guest comes from face-centred cubic Al. A relaxation volume is by how much the defect would swell the crystal at a fixed shape (which the bulk modulus also assumes), and directions are on the conventional cell's three axes.", "known_errors": "Interstitials' barriers in compounds haven't been checked against measurements. In tests, a final mesh 1.6 times as dense moved 9 barriers by 0.01 eV on average (0.4% of their size, and 0.03 eV at most), and 21 vacancies' formation energies by 0.03 eV on average (1.4% of their size, and 0.13 eV at most). Cells of twice the size moved 14 barriers by 0.09 eV on average (3.0% of their size, and 0.39 eV at most), and 12 vacancies' formation energies by 0.07 eV on average (2.3% of their size, and 0.29 eV at most). VASP in our DFT code's place moved 7 barriers by 0.01 eV on average (0.3% of their size, and 0.02 eV at most), and 4 vacancies' formation energies by 0.01 eV on average (0.3% of their size, and 0.02 eV at most). The search can miss a lower path or form. Of 53 routes that a test searched again, twice as hard and with other potentials, 4 ended with a saddle or a resting form over 0.1 eV lower, and 2 with one that much higher, by up to 23% of the barrier. ", "host": {"name": "TiSi", "structure": "FeB type", "space_group": "Pnma (62)", "r²SCAN lattice constants, Å": [6.507, 3.631, 4.99], "r²SCAN bulk modulus, GPa": 155, "supercell": "96 sites, at least 11.91 Å from their images", "formation energy, eV per atom": {"r²SCAN": -0.81, "PBEsol": -0.85, "RPBE": -0.74, "optB86b-vdW": -0.77}, "r²SCAN mean Bader charges, e": {"Ti": 1.26, "Si": -1.26}, "r²SCAN chemical potentials, in eV from the pure elements'": {"Ti-rich": {"Ti": 0.0, "Si": -1.61}, "Si-rich": {"Ti": -1.61, "Si": 0.0}}}, "values": {"migration barrier, eV": {"r²SCAN": 2.25, "PBEsol": 2.21, "RPBE": 2.09, "optB86b-vdW": 2.11}, "solution energy, eV": {"r²SCAN": 4.3, "PBEsol": 4.19, "RPBE": 3.97, "optB86b-vdW": 4.1}, "highest saddle over the guest's own element, eV": {"r²SCAN": 6.56, "PBEsol": 6.4, "RPBE": 6.06, "optB86b-vdW": 6.22}, "directions": "That barrier is for travel along [1 0 0] or any equivalent.", "migration barrier in all three dimensions, eV": {"r²SCAN": 2.3, "PBEsol": 2.23, "RPBE": 2.19, "optB86b-vdW": 2.14}, "with the guest never resting on a host atom's site": {"lowest such form over the lowest of all, eV": {"r²SCAN": 0.52, "PBEsol": 0.46, "RPBE": 0.54, "optB86b-vdW": 0.46}, "migration barrier from that form, eV": {"r²SCAN": 1.77, "PBEsol": 1.77, "RPBE": 1.66, "optB86b-vdW": 1.68}}, "agreement": "r²SCAN, PBEsol, RPBE and optB86b-vdW put the migration barrier from 2.09 to 2.25 eV, a spread of 7% of r²SCAN's value."}, "rates": {"about": "Each is log₁₀ of a rate in s⁻¹, as ν exp(−E/kT) with that functional's energy. ν is 5.8 THz, the frequency in a sine-shaped well of the limiting hop's r²SCAN height, length and mass. That leaves out the entropy and the number of equivalent hops, which can add two or more decades, and an error of 0.1 eV is 0.75 decades at 400 °C.", "one interstitial's passages over the highest saddle": {"100 °C": {"r²SCAN": -17.7, "PBEsol": -17.0, "RPBE": -15.5, "optB86b-vdW": -15.8}, "400 °C": {"r²SCAN": -4.1, "PBEsol": -3.8, "RPBE": -2.9, "optB86b-vdW": -3.0}, "800 °C": {"r²SCAN": 2.2, "PBEsol": 2.4, "RPBE": 2.9, "optB86b-vdW": 2.8}}}, "the lowest form, in r²SCAN": {"form": "The guest is on a site of Si, 0.07 Å from its centre. An atom of Si (2.4 Å from the guest) lies off the sites, 2.33 Å from an atom of Ti.", "guest's nearest atoms' distances, Å": {"Si": [2.35, 2.43, 2.43], "Ti": [2.62, 2.62, 2.71, 2.73, 2.83, 2.86, 2.86]}, "guest's Bader charge, e": 1.04, "guest's Bader volume, Å³": 10.0, "guest's moment, μB": 0.0, "relaxation volume, Å³": 21.2, "atoms around the guest (x y z from it, Å)": "Si 1.19 0.00 -2.03; Si 0.64 -1.84 1.45; Si 0.64 1.84 1.45; Ti -1.83 1.86 0.08; Ti -1.83 -1.86 0.08; Ti -0.77 0.00 2.60; Ti -1.10 0.00 -2.50; Ti 2.48 0.00 1.38; Ti 1.58 -2.11 -1.09; Ti 1.58 2.11 -1.09; Si -3.24 0.00 -1.04"}, "the highest saddle, in r²SCAN": {"on a hop in which": "an atom of Si moves 3.43 Å", "guest's nearest atoms' distances, Å": {"Si": [2.4, 2.43, 2.48], "Ti": [2.58, 2.59, 2.6, 2.69, 2.74, 3.01, 3.08]}, "guest's moment, μB": 0.0, "relaxation volume, Å³": 25.8, "atoms around the guest (x y z from it, Å)": "Si 2.17 0.84 -0.55; Si 0.65 1.82 1.47; Si 0.67 -1.85 1.50; Ti -1.74 -1.90 0.14; Ti -0.77 0.05 -2.47; Ti -1.77 1.90 0.13; Ti 1.65 -1.84 -1.06; Ti -0.73 -0.01 2.65; Ti 2.59 -0.17 1.54; Ti 1.08 2.48 -1.48; Si -3.10 -0.01 -0.99"}, "path": {"about": "Energies here are r²SCAN's with the quicker settings, over form A, which is the lowest with the final ones. These hops can be repeated without end, and each round advances the guest by 3.25 Å along [1 0 0] on average.", "forms": {"A": {"energy, eV": 0.0, "form": "The guest is on a site of Si, 0.07 Å from its centre. An atom of Si (2.4 Å from the guest) lies off the sites, 2.33 Å from an atom of Ti."}, "B": {"energy, eV": 0.43, "form": "The guest is on a site of Si, 0.08 Å from its centre. An atom of Si (3.3 Å from the guest) lies off the sites, 2.32 Å from an atom of Ti."}, "C": {"energy, eV": 0.46, "form": "The guest is on a site of Si, 0.04 Å from its centre. An atom of Si (4.0 Å from the guest) lies off the sites, 2.32 Å from an atom of Ti."}, "D": {"energy, eV": 0.04, "form": "The guest is on a site of Si, 0.08 Å from its centre. An atom of Si (2.4 Å from the guest) lies off the sites, 2.32 Å from an atom of Ti."}, "E": {"energy, eV": 0.52, "form": "The guest lies off the sites, 2.03 Å from the nearest."}}, "hops": [{"from": "A", "to": "B", "in which": "an atom of Si moves 3.43 Å", "top, eV": 2.27}, {"from": "B", "to": "C", "in which": "an atom of Si moves 2.29 Å and an atom of Si moves 2.26 Å", "top, eV": 0.98}, {"from": "C", "to": "D", "in which": "an atom of Si moves 3.44 Å", "top, eV": 2.2}, {"from": "D", "to": "E", "in which": "an atom of Si moves 2.27 Å and the guest moves 2.24 Å", "top, eV": 1.46}, {"from": "E", "to": "A", "in which": "an atom of Si moves 2.27 Å and the guest moves 2.24 Å", "top, eV": 1.2}]}, "run_times": ["r²SCAN relaxation of the perfect supercell, in our DFT code (96 atoms): 67 s on 16 vCPUs (AMD EPYC).", "r²SCAN single points at the full cutoff, on the fine mesh with a search for lower electronic states, and on the coarse mesh, in our DFT code, 7 runs (96 to 97 atoms): 22 to 28 s each on one H100.", "single points in PBEsol, RPBE, optB86b-vdW, in our DFT code, 2 runs (96 to 97 atoms): 13 to 29 s each on one H100.", "relaxations of a reference crystal or molecule in each functional, in our DFT code, 8 runs (1 to 8 atoms): 5 to 53 s each on 8 vCPUs (AMD EPYC, Intel Xeon).", "a search for forms and paths with the learned potential PET-MAD-S 1.6, which only proposes structures (97 atoms): 930 s on 8 vCPUs (Intel Xeon).", "a stretch of the search for the lowest path, which is many r²SCAN relaxations and elastic bands, in our DFT code (97 atoms): 225 s on one H100."]}